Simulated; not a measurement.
{"capacitor": "A film of polar (Pca2₁) HfO₂ (001), 8 cation planes thick, at the polar bulk's lattice, between Pd(111) electrodes", "model": "It's a periodic stack at 0 K, which starts as one domain with abrupt, coherent interfaces, though the search may move their outermost anions. One slab of the electrode joins the film's top to the next image's bottom, which shorts the capacitor. The cell's area is 26.2 Å², each plane has 2 of the film's cations, and the electrodes are strained onto it. Unless a change is named, the film starts stoichiometric, with each face ending in half of a plane of O, one for each outermost cation. Polarisation is counted from the cubic fluorite's, with every O kept between its two planes of cations.", "method": "Plane-wave PAW DFT in VASP 6.6.1 at 520 eV, with 6 irreducible k-points, Gaussian smearing of 0.15 eV and no spin. For each face the learned potential PET-MAD proposed structures, from a basin-hopping search of the registry and the outermost atoms' places, at one orientation of the electrode. Where it found several low ones, they were ranked by three DFT steps each, in a film of 6 cation planes whose middle was held as in the bulk. The whole stack's atoms and its third cell vector were then relaxed in r²SCAN+rVV10, with PET-MAD proposing the steps. Every other method is a single point on that structure. A barrier is the distance from the Fermi level to the film's band edge, extrapolated to its outermost cations along the straight line of the electrostatic potential at its middle's atoms, whose slope is the field. In a polar (001) fluorite that line is fitted with a tail from each face, which falls to 31% a plane, so its field is the one that the middle would have without the faces' distortions. r²SCAN+rVV10's edges are those of a crystal that repeats the film's middle, on a Γ-centred mesh and without spin–orbit coupling. Each other method's edges are those, moved by its difference from r²SCAN+rVV10 in the bulk. r²SCAN+rVV10, PBEsol, LDA and RPBE, whose gaps are too small, are each self-consistent in the whole stack, as is TASK, whose gap is wider. The values with HSE06's edges keep r²SCAN+rVV10's potential and Fermi level in the stack. Here HSE06 is also self-consistent in the whole stack, electrode included, on a coarser mesh of 2 irreducible k-points. Its difference from r²SCAN+rVV10 on that mesh is added to r²SCAN+rVV10's values on the usual one. A hybrid isn't reliable in metals, so neither HSE06 value is a reference for the other. As a second code, Quantum ESPRESSO 7.5 repeats PBEsol on the same structure and k-points, with PseudoDojo's norm-conserving pseudopotentials at 84 Ry.", "known_errors": "These ideal interfaces miss our marks against measured ones, which are rough, oxidised and full of defects. Our 52 barriers with HSE06's edges are a mean of 0.6 eV (28%) off, counting three that we couldn't calculate as wholly wrong, and their changes between electrodes 0.47 eV (94%), with 71% of signs right. In GaN the Fermi level always came out too near the valence band, by up to 1.2 eV. In our own tests, HSE06 in the whole stack differed from its edges alone by a mean of 0.15 eV, and by up to 0.7 (25%). An electrode twice as thick moved two stacks' barriers by up to 0.07 eV (3%), and Quantum ESPRESSO matched VASP's PBEsol barriers to a mean of 0.01 eV (under 1%). Faces of nearly the same energy can have very different barriers, and the search can miss a lower one. Between HfO₂, Hf₀.₅Zr₀.₅O₂ and ZrO₂ on one electrode, beyond the usual shift between those films, 30% of the barriers differed by over 0.25 eV (14% of their mean), and the worst by 2.5 eV, which can reverse the change on switching. So such a difference may come from the face that was found, and not from the film or electrode.", "numerical_checks": "The relaxation took 5 DFT points, and left a largest force of 0.016 eV/Å. With the faces' tails fitted, r²SCAN+rVV10's voltage across the film, as the top's barrier less the bottom's, is 0.75 V, where a plain line gives 0.42. A single point with spin ended with moments of up to 0.19 µB, on Pd, and an energy 0.012 eV a cell lower. A finer k-mesh moves PBEsol's barriers by up to 0.013 eV (0.3% of its gap), and the voltage across the film from 0.706 to 0.699 V (by 1%). Spin moves r²SCAN+rVV10's barriers by up to 0.038 eV (0.8% of its gap), and the voltage across the film from 0.748 to 0.809 V (by 8%).", "doubts": ["The electrode is strained by up to 5.3%."], "the_film's_bulk": {"lattice": "stress-free", "atoms_in_its_cell": 12, "that_cell's_r²SCAN+rVV10_edges_A": [5.221, 5.012, 5.035], "angles_deg": [90.0, 90.0, 90.0], "gaps_eV": {"r²SCAN+rVV10": 4.95, "PBEsol": 4.36, "LDA": 4.28, "RPBE": 4.54, "TASK": 5.82, "HSE06": 6.12}, "the_polar_phase's_r²SCAN+rVV10_polarisation_across_the_film_uC_per_cm2": 54.8, "its_PBEsol_optical_permittivity": 5.0}, "the_electrodes": {"crystal": "fcc Pd", "face": "Pd(111)", "r²SCAN+rVV10_bulk_a_b_c_A": [3.899, 3.899, 3.899], "principal_strains_to_fit_the_film_percent": [5.0, -5.3], "atomic_planes": 5, "atoms_in_its_first_plane": {"Pd": 4}}, "outcome_polarised_upwards": "It stays polar, with 111% of the bulk's polarisation across its middle.", "barriers_at_the_bottom_and_top_eV": {"HSE06's edges on r²SCAN+rVV10's line-up": {"for_electrons": [3.1, 3.85], "for_holes": [3.07, 2.33]}, "r²SCAN+rVV10": {"for_electrons": [2.68, 3.42], "for_holes": [2.33, 1.58]}, "PBEsol": {"for_electrons": [2.36, 3.07], "for_holes": [2.05, 1.35]}, "LDA": {"for_electrons": [2.3, 3.0], "for_holes": [2.03, 1.34]}, "RPBE": {"for_electrons": [2.5, 3.21], "for_holes": [2.1, 1.39]}, "TASK": {"for_electrons": [3.26, 4.04], "for_holes": [2.62, 1.84]}, "HSE06 in the whole stack": {"for_electrons": [3.2, 3.96], "for_holes": [2.97, 2.21]}, "PBEsol in Quantum ESPRESSO": {"for_electrons": [2.41, 3.12], "for_holes": [2.04, 1.32]}}, "upward_field_in_the_film_MV_per_cm": {"r²SCAN+rVV10": 4.3, "PBEsol": 4.1, "LDA": 4.0, "RPBE": 4.0, "TASK": 4.5, "HSE06 in the whole stack": 4.4, "PBEsol in Quantum ESPRESSO": 4.1}, "barriers_on_the_coarser_mesh_eV": {"r²SCAN+rVV10": {"for_electrons": [2.67, 3.43], "for_holes": [2.33, 1.58]}, "HSE06": {"for_electrons": [3.19, 3.96], "for_holes": [2.98, 2.21]}}, "notes_on_the_results": {"doubts": ["In this stack, the bottom electrode's plane 1, counted from the film, slid over the next by 0.3 Å, out of its crystal's stacking."]}, "run_times": ["search for an interface's structure with the learned potential PET-MAD, 2 runs (44 atoms): 281 to 325 s each on 32 vCPUs (AMD EPYC).", "first relaxation of a capacitor with the learned potential PET-MAD, 5 runs (56 to 68 atoms): 10 to 21 s each on 8 vCPUs (AMD EPYC, Intel Xeon).", "PBEsol single points of a capacitor, and of a crystal that repeats its film's middle, in Quantum ESPRESSO (68 atoms): 1,201 s on 32 vCPUs (Intel Xeon)."]}